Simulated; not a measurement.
{"property": "how strain changes a point defect's energies", "host": "4H-SiC", "formula": "SiC", "defect": "P on a site of C paired with an interstitial H", "symbol": "P_C–H_i", "method": "Plane-wave PAW DFT, in a supercell of 160 sites with one k-point away from Γ, Gaussian smearing of 0.01 eV and no symmetry, at 0 K and without vibrations, dispersion or spin–orbit coupling. Each charge starts from its own lowest site, structure and spin, which a search of many sites, rebonded shapes and random moves had found in r²SCAN and HSE06, without strain and with an older build. HSE06 relaxed the atoms to 0.005 eV/Å without strain, and to 0.01 at each strain of the series. DD-r²SCAN and r²SCAN each moved the atoms again, without strain. Each method has its own lattice and elastic constants, and its cutoff's middle is 510 eV in HSE06, 570 eV in DD-r²SCAN and 570 eV in r²SCAN. DD-r²SCAN is a dielectric-dependent global hybrid on r²SCAN, whose 15.1% of exact exchange is the inverse of r²SCAN's optical permittivity. G₀W₀ gives only the slope of the host's gap, on r²SCAN's orbitals and lattice and among 6×6×2 k-points. Each relaxed cell was searched for lower electronic states. A strained one starts from the unstrained structure and magnetic order, so another form may come lower under strain. Dipoles come from the stress less the perfect supercell's, averaged over the defect's own symmetry. Charged formation energies have Kumagai and Oba's correction, with r²SCAN's static permittivity and its slope in the strain. Their dipoles take the band edge's own slope, in place of the program's estimated offset.", "known_error": "Against measurements, and as a share of their mean size, HSE06 missed the volumes of 12 dopants in Si, Ge, GaAs and diamond by 20% on average, the pressure shifts of 16 levels in Si, Ge, GaAs and InP by 19%, and the traceless dipoles of 6 defects in Si and diamond by 26%, with every clear sign right. Most of those levels' shifts are largely the band's own. No other host was checked, and so no oxide or nitride.", "definitions": "Strain and stress are positive in tension. The conventional cell's a lies along x and its b in the plane of x and y, and tensors are listed as xx, yy, zz, yz, xz and xy. The elastic dipole is minus the formation energy's slope in the strain, with the atoms' chemical potentials fixed. The relaxation volume is that energy's slope in the pressure, where 1 Å³ is 6.24 meV/GPa. It's the crystal's change of volume at a fixed number of sites. An atom's listed neighbours are only its nearest, and may leave out bonds that are over about a tenth longer. A charged defect's values depend on where its electrons go, and have the Fermi level tied to the valence band's top unless they name the conduction band. Where a strain splits either edge, dipoles and slopes take its mean, while the series takes the highest valence state and the lowest conduction one. Under biaxial strain the crystal is a film on the named plane with a free face, and under uniaxial stress a bar along the named direction with free sides, both by linear elasticity. Slopes are for the printed orientation under each equivalent plane or direction. The series takes at each sign the one that lowers the energy most, as if the defect could turn. Each charge is oriented and turned by itself, so the difference of two charges' printed slopes needn't be a level's. The values hold only for the printed form and its copies under the host's symmetry. Any form on an unlike site or along an unlike bond (basal instead of along c, or the reverse) wasn't strained, though it can lie close in energy and have slopes of the other sign.", "notes": ["At the charge +2: In the search this pair lay above its separated parts at every Fermi level, so it isn't bound, and would last only while they can't move.", "At a volume change of +1.5% in HSE06, the charge +2 may have changed its form, as an atom moved 0.31 Å."], "host_crystal": {"space_group": "P6_3mc", "a_b_c_Å": {"HSE06": [3.073, 3.073, 10.056], "DD-r²SCAN": [3.069, 3.069, 10.048], "r²SCAN": [3.078, 3.078, 10.077]}, "volume_per_atom_Å3": {"HSE06": 10.28, "DD-r²SCAN": 10.25, "r²SCAN": 10.33}, "bulk_modulus_GPa": {"HSE06": 232, "DD-r²SCAN": 235, "r²SCAN": 227}, "elastic_constants_in_HSE06_GPa": {"C11": 528, "C12": 115, "C13": 57, "C33": 577, "C44": 171, "C66": 207}, "band_gap_eV": {"HSE06": 3.15, "DD-r²SCAN": 3.51, "r²SCAN": 2.61}, "gap_under_pressure_meV_per_GPa": {"HSE06": 2.3, "DD-r²SCAN": 3.0, "r²SCAN": 2.3, "G₀W₀": 4.4}, "dipole_to_add_per_unit_charge_for_the_conduction_band_in_HSE06_eV": [-2.6, -2.6, 6.8, 0.0, 0.0, 0.0]}, "states": [{"charge": 2, "net_spin_μB": 0, "structure_in_HSE06": {"point_group_within_0.1_Å": "1", "in_words": "One H lies between the sites, with 1 C at 1.11 Å. One P has 4 Si at 2.15 to 2.16 Å and 1 H at 2.43 Å, and lies on a site of C, which in the perfect crystal has 4 neighbours at a mean 1.88 Å.", "nearest_atoms_Å": ["H -0.44 -1.08 -0.33", "P 0.44 1.08 0.33", "C -1.07 -1.60 0.43", "Si -1.31 0.14 1.14", "Si 2.19 0.07 1.07", "Si 0.45 3.10 1.06", "Si 0.43 1.08 -1.83"]}, "Bader_charges_and_volumes_in_HSE06": "H -0.07 e and 3.0 Å³; P -2.12 e and 21.1 Å³; the perfect host's C -2.86 e and 16.3 Å³; the perfect host's Si +2.86 e and 4.3 Å³", "elastic_dipole_eV": {"HSE06": [22.2, 22.7, 17.6, 1.7, 2.2, -1.1], "DD-r²SCAN": [23.2, 23.3, 20.9, 1.5, 1.9, -0.7], "r²SCAN": [23.5, 23.5, 22.7, 1.3, 1.4, -0.5]}, "relaxation_volume_Å3": {"HSE06": 14.4, "DD-r²SCAN": 15.3, "r²SCAN": 16.4}, "relaxation_volume_with_the_Fermi_level_at_the_conduction_band_Å3": {"HSE06": 15.1, "DD-r²SCAN": 16.2, "r²SCAN": 17.1}, "slopes_of_the_formation_energy": {"meV_per_%_of_biaxial_strain": {"(0 0 1)": {"HSE06": -414, "DD-r²SCAN": -426, "r²SCAN": -430}}, "meV_per_%_of_strain_under_uniaxial_stress": {"[1 0 0]": {"HSE06": -161, "DD-r²SCAN": -169, "r²SCAN": -172}, "[1 1 0]": {"HSE06": -154, "DD-r²SCAN": -163, "r²SCAN": -166}, "[0 1 0]": {"HSE06": -177, "DD-r²SCAN": -178, "r²SCAN": -177}}}}, {"charge": 0, "net_spin_μB": 0, "structure_in_HSE06": {"point_group_within_0.1_Å": "m", "in_words": "One H lies between the sites, with 1 Si at 1.54 Å and 1 Si at 1.83 Å. One P has 4 Si at 2.14 to 2.23 Å, and lies on a site of C, which in the perfect crystal has 4 neighbours at a mean 1.88 Å. The host's other largest moves are Si by 0.44 Å.", "nearest_atoms_Å": ["H 0.00 1.77 0.65", "P 0.00 -1.77 -0.65", "Si 0.00 0.33 0.10", "Si -1.50 2.57 -0.02", "Si 0.00 -1.85 -2.80", "Si -1.72 -2.85 0.04", "Si 1.72 -2.85 0.04"]}, "Bader_charges_and_volumes_in_HSE06": "H -0.77 e and 4.3 Å³; P -2.10 e and 21.3 Å³", "elastic_dipole_eV": {"HSE06": [19.9, 19.6, 22.0, -0.2, 0.0, 0.0], "DD-r²SCAN": [20.2, 19.8, 22.6, -0.2, 0.0, 0.0], "r²SCAN": [19.8, 19.4, 22.0, -0.2, 0.0, 0.0]}, "relaxation_volume_Å3": {"HSE06": 14.1, "DD-r²SCAN": 14.2, "r²SCAN": 14.4}, "slopes_of_the_formation_energy": {"meV_per_%_of_biaxial_strain": {"(0 0 1)": {"HSE06": -351, "DD-r²SCAN": -359, "r²SCAN": -352}}, "meV_per_%_of_strain_under_uniaxial_stress": {"[1 0 0]": {"HSE06": -141, "DD-r²SCAN": -145, "r²SCAN": -143}, "[1 1 0], [0 1 0]": {"HSE06": -138, "DD-r²SCAN": -142, "r²SCAN": -140}}}}], "levels": [{"transition": "(+2/0)", "above_the_valence_band_eV": {"HSE06": 1.12, "DD-r²SCAN": 1.24, "r²SCAN": 0.72}, "growth_of_its_distance_from_the_valence_band_meV_per_GPa": {"HSE06": -1, "DD-r²SCAN": -3, "r²SCAN": -6}, "growth_of_its_distance_from_the_conduction_band_meV_per_GPa": {"HSE06": 3, "DD-r²SCAN": 6, "r²SCAN": 9}}], "agreement_of_the_methods": "Each of the defect's volumes and slopes has 3 methods. Of the 12 that aren't close to zero, they agree on every sign, and their range is a median 5% of the largest size. They agree on the order of the charges' volumes.", "series_in_HSE06": {"hydrostatic_pressure": {"volume_change_%": [-1.5, 0.0, 1.5], "pressure_GPa": [3.6, 0.0, -3.38], "band_gap_eV": [3.153, 3.146, 3.138], "charge_+2": {"change_in_formation_energy_meV": [311, 0, -338], "the_same_at_the_conduction_band_meV": [325, 0, -355], "mean_distance_from_H_to_its_1_nearest_C_Å": [1.112, 1.111, 1.101], "mean_distance_from_P_to_its_4_nearest_Si_Å": [2.144, 2.152, 2.16]}, "charge_0": {"change_in_formation_energy_meV": [312, 0, -303], "mean_distance_from_H_to_its_1_nearest_Si_Å": [1.534, 1.537, 1.539], "mean_distance_from_P_to_its_4_nearest_Si_Å": [2.157, 2.167, 2.177]}, "(+2/0)_above_the_valence_band_eV": [1.142]}, "biaxial_strain_on_(0 0 1)": {"strain_%": [-2.0, -1.0, 0.0, 1.0, 2.0], "stress_GPa": [-13.7, -6.58, 0.0, 6.06, 11.62], "volume_change_per_unit_strain": 1.8, "band_gap_eV": [2.986, 3.073, 3.146, 3.145, 3.042], "rise_of_the_valence_top_beyond_its_mean_slope_meV": [13, 3, 0, 64, 161], "charge_+2": {"change_in_formation_energy_meV": [876, 426, 0, -284, -493], "the_same_at_the_conduction_band_meV": [556, 280, 0, -286, -701], "mean_distance_from_H_to_its_1_nearest_C_Å": [1.107, 1.11, 1.111, 1.111, 1.107], "mean_distance_from_P_to_its_4_nearest_Si_Å": [2.132, 2.142, 2.152, 2.163, 2.173]}, "charge_0": {"change_in_formation_energy_meV": [713, 354, 0, -348, -689], "mean_distance_from_H_to_its_1_nearest_Si_Å": [1.531, 1.534, 1.537, 1.539, 1.542], "mean_distance_from_P_to_its_4_nearest_Si_Å": [2.142, 2.154, 2.167, 2.18, 2.193]}}, "uniaxial_stress_along_[1 0 0]_unless_another_is_named": {"strain_%": [-1.0, 0.0, 1.0], "stress_GPa": [-5.12, 0.0, 4.87], "volume_change_per_unit_strain": 0.71, "band_gap_eV": [3.04, 3.146, 3.069], "rise_of_the_valence_top_beyond_its_mean_slope_meV": [55, 0, 50], "charge_+2": {"direction": ["[1 1 0]", null, "[0 1 0]"], "change_in_formation_energy_meV": [263, 0, -75], "the_same_at_the_conduction_band_meV": [51, 0, -229], "mean_distance_from_H_to_its_1_nearest_C_Å": [1.11, 1.111, 1.112], "mean_distance_from_P_to_its_4_nearest_Si_Å": [2.149, 2.152, 2.157]}, "charge_0": {"direction": ["[1 1 0]", null, "[1 0 0]"], "change_in_formation_energy_meV": [136, 0, -142], "mean_distance_from_H_to_its_1_nearest_Si_Å": [1.534, 1.537, 1.534], "mean_distance_from_P_to_its_4_nearest_Si_Å": [2.162, 2.167, 2.172]}}}, "run_times": ["HSE06 relaxation and search for lower states of the perfect supercell, in the DFT code (160 atoms): 21 s on one H100.", "HSE06 relaxation and search for lower states, in the DFT code, 2 runs (161 atoms): 22 to 23 s each on one H200.", "HSE06 relaxations and searches for lower states under strain of the perfect supercell, in the DFT code, 5 runs (160 atoms): 33 to 60 s each on one H200.", "HSE06 relaxations and searches for lower states under strain, in the DFT code, 2 runs (161 atoms): 116 to 135 s each on one H200.", "DD-r²SCAN relaxation and search for lower states of the perfect supercell, in the DFT code (160 atoms): 26 s on one H100.", "DD-r²SCAN relaxation and search for lower states, in the DFT code, 2 runs (161 atoms): 27 to 28 s each on one H200.", "r²SCAN relaxation and search for lower states of the perfect supercell, in the DFT code (160 atoms): 89 s on 8 vCPUs (AMD EPYC).", "r²SCAN relaxation and search for lower states, in the DFT code, 2 runs (161 atoms): 103 to 117 s each on 8 vCPUs (Intel Xeon)."]}